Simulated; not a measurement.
{"material": "P6₃/mmc V₂AlC(0001) on P-3m1 La₂O₃(0001)", "family": "metals on semiconductors and insulators", "design": {"substrate": "La2O3", "film": "V2AlC", "fit": 1}, "method": "One abrupt interface between two stoichiometric slabs in vacuum, at 0 K, with the film strained to the substrate. Indices are on the axes of each space group's standard setting. Each crystal was relaxed beforehand in r²SCAN+rVV10 in VASP. The learned potential PET-MAD ranked its faces and endings, and with D3 chose the arrangement, and but for magnetic metals and some other magnets set the film's thinning and inner displacements and each slab's far face, which DFT holds as they are. r²SCAN+rVV10 in our DFT code (PAW, 480 eV, dipole correction) relaxed up to 6 Å on each side of the interface, and the same atoms of each slab alone, for up to three pairs of endings. The values are those of the pair with the highest work of separation less the cost of its two cuts, which is the potential's less what the bare slabs gain in DFT. Band edges are those of the unstrained bulk crystals in HSE06, plus any spin–orbit shift from r²SCAN in VASP, lined up by the atoms' potentials in each slab's middle, and followed to the interface along any field there.", "check_against_measurements": {"summary": "The barriers were compared with published measurements on 249 pairs, whatever face was measured and with a pair's two barriers related by its measured gap, and were 0.45 eV off for electrons and 0.53 for holes (root mean square), with the largest misses on wide gaps. Their differences between two substrates under one metal beat predicting none, though for electrons only narrowly without the gaps of over 5 eV, but those between two metals on one substrate didn't: they were 0.44 eV off against 0.38, though 70% of those measured at 0.2 eV or more had the right sign. The works were compared with those of 62 pairs, mostly from liquid drops on ceramics or glass and then raised by 28% (the median by which the solid metals' calculated surface energies exceed their liquids' measured surface tensions), and were 0.76 J/m² too high on average, most of all on nitrides, SiC and diamond, and their differences were worse than predicting none (1.04 against 0.54 J/m²). The dipole is unchecked. Where two metals' barriers were calculated to differ by 0.65 eV or more, the measured difference was typically a third of that, so a ranking of metals is the calculation's, and may not hold in real contacts. The 25 electron barriers that were calculated at 0.6 eV or less, with 1.5 eV or more for holes, were 0.5 eV too low on average. About a fifth of the library was added after this comparison: most of its magnets, ordered alloys and semimetals, every crystal of over 24 atoms, and those with Pr, Nd or a noble gas. Eleven electron barriers with those metals, seven of them Cr's, were then 0.77 eV off, or 0.43 without Cr on BN, which was 2.2 eV too low. Three more were stopped unfinished.", "properties": {"electron barrier": {"bar": "missed, with an error in a change of substrate of 0.63 eV, against a bar of 0.40 and 1.31 for predicting no change", "least_change_taken_as_resolved": "0.65 eV"}, "hole barrier": {"bar": "missed, with an error in a change of substrate of 0.80 eV, against a bar of 0.40 and 1.71 for predicting no change", "least_change_taken_as_resolved": "0.8 eV"}}, "failed": {"a barrier's change between two metals on one substrate": "an error of 0.44 eV, against a bar of 0.40 and 0.38 for predicting no change", "work of separation": "an error in a change of 1.04 J/m², against a bar of 0.45 and 0.54 for predicting no change"}}, "known_limit": "Against measurements of liquid metals on crystals with a gap, this method's works of separation did worse than predicting no change. They are those of ideal, clean faces, and can be many times the measured ones, above all on diamond, SiC and nitrides.", "warnings": ["Nothing tests how far the two crystals would react in time, or whether this interface could be grown. Other faces, endings or oxygen contents can give very different values."], "substrate": {"formula": "La2O3", "space_group": "P-3m1", "lattice_lengths_A": [3.924, 3.924, 6.077], "face": "(0001)", "cells_in_the_ending": 1, "outer_planes_before_relaxing": "O, La at 0.7 Å, O at 2.1 Å", "on_the_relaxed_bare_face": "each element's outermost atom lies at a depth of 0.0 Å for O and 0.6 Å for La", "hse06_gap_eV": 5.27, "r2scan_rvv10_gap_without_spin_orbit_coupling_eV": 4.18, "spin_orbit_coupling_included": true, "bare_ionisation_energy_eV": 6.37, "bare_electron_affinity_eV": 1.09}, "film": {"formula": "V2AlC", "space_group": "P6_3/mmc", "lattice_lengths_A": [2.88, 2.88, 13.097], "face": "(0001)", "cells_in_the_ending": 1, "outer_planes_before_relaxing": "V, C at 1.1 Å, V at 2.3 Å", "on_the_relaxed_bare_face": "each element's outermost atom lies at a depth of 0.0 Å for V, 1.0 Å for C and 4.2 Å for Al", "note": "The lattice lengths are the unstrained crystal's, and the bare levels the strained film's.", "bare_work_function_eV": 4.81}, "fit": "7 cells of V₂AlC(0001) on 4 of La₂O₃(0001), with [1-540] along [11-20], in 53.3 Å² and 116 atoms; the film is strained by +3.0% and +3.0% in the plane and −1.9% along its normal", "values": {"electron_barrier_eV": 0.81, "hole_barrier_eV": 4.46, "work_of_separation_J_per_m2": 1.86, "shortest_distance_across_A": 2.03, "interface_dipole_eV": 2.91}, "standard_errors": {}, "definitions": {"electron_barrier_eV": "The substrate's conduction edge less the Fermi level.", "hole_barrier_eV": "The Fermi level less the substrate's valence edge.", "work_of_separation_J_per_m2": "The energy to part the interface into two relaxed slabs, with the film still strained.", "shortest_distance_across_A": "The shortest distance between an atom of the substrate and one of the film.", "interface_dipole_eV": "How far joining raises the film's levels against the substrate's, from where a common vacuum level puts them."}, "search": ["the learned potential PET-MAD, with D3's dispersion, relaxed 32 placings of 2 pairs of endings, and has a work of separation of 2.58 J/m² for this one", "La₂O₃ ends, before relaxing and in one cell of its face, in O, La at 0.7 Å, O at 2.1 Å", "V₂AlC ends, before relaxing and in one cell of its face, in V, C at 1.1 Å, V at 2.3 Å"], "other_endings": ["in the same DFT with V₂AlC ending in Al, V at 2.1 Å, which ranks 0.48 J/m² behind: electron barrier 1.40 eV, hole barrier 3.87 eV, dipole +1.72 eV and work of separation 1.34 J/m², with a bare work function of 4.22 eV for V₂AlC and Al–O nearest across (its joined cell's furthest atom, of O, moved 1.18 Å)"], "bonding": "shortest distance across 2.03 Å (V–O, the film's atom first); contacts within 1.17 times their covalent radii and 0.7 Å of both atoms' shortest: V–O 18.7 per nm² at 2.03–2.47 Å", "structure": {"cell_A": [[7.848, 0.0, 0.0], [-3.924, 6.797, 0.0], [0.0, 0.0, 43.2]], "symbols": "O La O La O O La O La O O La O La O O La O La O O La O La O O La O La O O La O La O O La O La O O La O La O O La O La O O La O La O O La O La O Al V C V Al V C V Al V C V Al V C V Al V C V Al V C V Al V C V Al V C V Al V C V Al V C V Al V C V Al V C V Al V C V Al V C V", "substrate_atoms": 60, "positions_from_the_learned_potential_A": [[-0.0, 2.26, 6.96], [1.96, 1.13, 7.58], [0.0, 0.01, 9.12], [-0.0, 2.26, 10.61], [1.96, 1.13, 11.29], [-0.0, 2.27, 13.05], [1.96, 1.13, 13.71], [0.0, 0.0, 15.2], [-0.0, 2.27, 16.69], [1.96, 1.13, 17.35], [-0.0, 2.26, 19.18], [1.95, 1.13, 19.74], [-3.92, 6.79, 21.53], [0.0, 2.28, 22.78], [2.61, 0.97, 24.11], [-1.96, 5.66, 6.96], [-0.0, 4.53, 7.58], [-1.96, 3.4, 9.12], [-1.96, 5.66, 10.61], [0.0, 4.53, 11.29], [-1.96, 5.66, 13.05], [-0.0, 4.53, 13.71], [-1.96, 3.4, 15.2], [-1.96, 5.66, 16.69], [-0.0, 4.53, 17.35], [-1.96, 5.67, 19.18], [-0.0, 4.53, 19.77], [5.84, 3.4, 21.41], [-1.95, 5.64, 22.78], [-0.0, 4.52, 23.4], [3.92, 2.26, 6.96], [5.88, 1.13, 7.58], [3.93, 0.01, 9.12], [3.92, 2.26, 10.61], [5.89, 1.13, 11.29], [3.92, 2.27, 13.05], [5.89, 1.13, 13.71], [3.92, -0.0, 15.2], [3.92, 2.27, 16.69], [5.89, 1.13, 17.35], [3.92, 2.26, 19.2], [5.89, 1.13, 19.74], [3.96, 0.03, 21.41], [3.93, 2.26, 22.58], [5.71, 1.78, 24.12], [1.96, 5.66, 6.96], [3.92, 4.53, 7.58], [1.96, 3.4, 9.12], [1.96, 5.66, 10.61], [3.93, 4.53, 11.29], [1.96, 5.66, 13.05], [3.92, 4.53, 13.71], [1.96, 3.4, 15.2], [1.96, 5.66, 16.69], [3.92, 4.53, 17.35], [1.96, 5.66, 19.18], [3.93, 4.54, 19.74], [1.98, 3.36, 21.42], [1.94, 5.64, 22.77], [3.47, 4.05, 24.11], [0.58, 2.92, 36.24], [0.01, 4.53, 34.07], [1.69, 4.21, 32.98], [0.57, 2.91, 31.89], [0.01, 4.53, 29.76], [0.56, 2.93, 27.61], [1.66, 4.19, 26.52], [0.01, 4.53, 25.39], [-1.67, 4.86, 36.24], [-2.23, 6.47, 34.07], [-0.55, 6.15, 32.98], [-1.68, 4.85, 31.89], [-2.24, 6.47, 29.76], [-1.66, 4.85, 27.61], [-0.53, 6.14, 26.52], [-2.2, 6.62, 25.54], [5.62, 1.94, 36.24], [5.05, 3.56, 34.07], [-1.12, 3.24, 32.98], [5.61, 1.94, 31.89], [5.05, 3.56, 29.76], [5.61, 1.95, 27.64], [-1.12, 3.26, 26.52], [5.01, 3.56, 25.46], [0.01, 0.0, 36.24], [-0.55, 1.62, 34.07], [1.13, 1.3, 32.98], [-3.92, 6.8, 31.89], [-0.55, 1.62, 29.76], [-3.92, 6.8, 27.63], [1.08, 1.34, 26.58], [-0.71, 1.58, 25.54], [3.38, 3.89, 36.24], [2.81, 5.5, 34.07], [4.49, 5.18, 32.98], [3.37, 3.88, 31.89], [2.81, 5.5, 29.76], [3.36, 3.88, 27.64], [4.55, 5.2, 26.58], [2.92, 5.39, 25.54], [2.82, 0.97, 36.24], [2.25, 2.59, 34.07], [3.93, 2.27, 32.98], [2.81, 0.97, 31.89], [2.25, 2.59, 29.76], [2.82, 0.97, 27.64], [3.93, 2.26, 26.56], [2.26, 2.55, 25.46], [1.14, 5.83, 36.24], [4.49, 0.65, 34.07], [6.17, 0.32, 32.98], [1.13, 5.83, 31.89], [4.49, 0.65, 29.76], [1.12, 5.81, 27.61], [6.16, 0.26, 26.57], [4.52, 0.68, 25.46]], "relaxed_positions_A": [[-0.0, 2.26, 6.96], [1.96, 1.13, 7.58], [0.0, 0.01, 9.12], [-0.0, 2.26, 10.61], [1.96, 1.13, 11.29], [0.0, 2.27, 13.05], [1.96, 1.13, 13.71], [0.0, 0.0, 15.2], [0.0, 2.27, 16.69], [1.96, 1.13, 17.35], [0.0, 2.28, 19.13], [1.96, 1.13, 19.78], [-3.92, 6.8, 21.38], [0.04, 2.27, 22.8], [2.51, 0.99, 24.07], [-1.96, 5.66, 6.96], [-0.0, 4.53, 7.58], [-1.96, 3.4, 9.12], [-1.96, 5.66, 10.61], [0.0, 4.53, 11.29], [-1.96, 5.66, 13.05], [0.0, 4.53, 13.71], [-1.96, 3.4, 15.2], [-1.96, 5.66, 16.69], [0.0, 4.53, 17.35], [-1.95, 5.66, 19.13], [0.0, 4.53, 19.84], [5.8, 3.38, 21.33], [-1.98, 5.63, 22.8], [0.0, 4.53, 23.29], [3.92, 2.26, 6.96], [5.88, 1.13, 7.58], [3.93, 0.01, 9.12], [3.92, 2.26, 10.61], [5.89, 1.13, 11.29], [3.92, 2.27, 13.05], [5.89, 1.13, 13.71], [3.92, 0.0, 15.2], [3.92, 2.27, 16.69], [5.89, 1.13, 17.35], [3.92, 2.27, 19.14], [5.89, 1.13, 19.78], [3.95, 0.08, 21.33], [3.93, 2.27, 22.62], [5.74, 1.68, 24.07], [1.96, 5.66, 6.96], [3.92, 4.53, 7.58], [1.96, 3.4, 9.12], [1.96, 5.66, 10.61], [3.93, 4.53, 11.29], [1.96, 5.66, 13.05], [3.92, 4.53, 13.71], [1.96, 3.4, 15.2], [1.96, 5.66, 16.69], [3.92, 4.53, 17.35], [1.95, 5.66, 19.13], [3.92, 4.54, 19.78], [2.02, 3.33, 21.33], [1.94, 5.7, 22.8], [3.53, 4.13, 24.07], [0.57, 2.92, 36.23], [0.0, 4.53, 34.06], [1.68, 4.21, 32.97], [0.56, 2.91, 31.88], [0.0, 4.53, 29.75], [0.57, 2.94, 27.59], [1.66, 4.2, 26.5], [0.0, 4.53, 25.36], [-1.67, 4.86, 36.23], [-2.24, 6.47, 34.06], [-0.56, 6.15, 32.97], [-1.68, 4.86, 31.88], [-2.24, 6.47, 29.75], [-1.66, 4.84, 27.59], [-0.54, 6.13, 26.5], [-2.2, 6.61, 25.53], [5.62, 1.95, 36.23], [5.05, 3.56, 34.06], [-1.12, 3.24, 32.97], [5.61, 1.94, 31.88], [5.05, 3.56, 29.75], [5.61, 1.95, 27.63], [-1.11, 3.26, 26.5], [5.01, 3.58, 25.45], [0.01, 0.0, 36.23], [-0.56, 1.62, 34.06], [1.12, 1.3, 32.97], [-3.92, 6.8, 31.88], [-0.56, 1.62, 29.75], [-3.92, 6.8, 27.65], [1.07, 1.33, 26.57], [-0.69, 1.59, 25.53], [3.37, 3.89, 36.23], [2.81, 5.5, 34.06], [4.49, 5.18, 32.97], [3.37, 3.89, 31.88], [2.81, 5.5, 29.75], [3.36, 3.88, 27.63], [4.55, 5.21, 26.58], [2.9, 5.4, 25.53], [2.81, 0.98, 36.23], [2.25, 2.59, 34.06], [3.93, 2.27, 32.97], [2.8, 0.97, 31.88], [2.25, 2.59, 29.75], [2.81, 0.97, 27.63], [3.93, 2.27, 26.53], [2.25, 2.55, 25.45], [1.13, 5.83, 36.23], [4.49, 0.65, 34.06], [6.17, 0.33, 32.97], [1.12, 5.83, 31.88], [4.49, 0.65, 29.75], [1.1, 5.82, 27.59], [6.17, 0.26, 26.58], [4.52, 0.68, 25.45]], "largest_force_eV_per_A": 0.033}, "run_times": ["structure search with the learned potential PET-MAD and D3 (116 atoms): 187 s on 16 vCPUs (Intel Xeon).", "r²SCAN+rVV10 potentials and edges of a bulk crystal in our DFT code (5 atoms): 6 s on 16 vCPUs (AMD EPYC).", "HSE06 band edges of a bulk crystal in our DFT code (5 atoms): 7 s on 16 vCPUs (AMD EPYC).", "r²SCAN+rVV10 relaxation of a slab in our DFT code, 5 runs (56 to 116 atoms): 39 to 1,198 s each on 16 vCPUs (AMD EPYC, Intel Xeon).", "r²SCAN+rVV10 single point of a slab in our DFT code, 5 runs (56 to 116 atoms): 40 to 430 s each on 16 vCPUs (AMD EPYC, Intel Xeon)."]}